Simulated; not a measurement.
{"material": "I4₁22 CdAs₂(100) on R-3c TeO₃(01-12)", "family": "junctions of semiconductors and insulators", "design": {"substrate": "TeO3", "film": "CdAs2", "fit": 1}, "method": "One abrupt interface between two stoichiometric slabs in vacuum, at 0 K, with the film strained to the substrate. Indices are on the axes of each space group's standard setting. Each crystal was relaxed beforehand in r²SCAN+rVV10 in VASP. The learned potential PET-MAD ranked its faces and endings, and with D3 chose the arrangement, and but for magnetic metals and some other magnets set the film's thinning and inner displacements and each slab's far face, which DFT holds as they are. r²SCAN+rVV10 in our DFT code (PAW, 480 eV, dipole correction) relaxed up to 6 Å on each side of the interface, and the same atoms of each slab alone, for up to three pairs of endings. The values are those of the pair with the highest work of separation less the cost of its two cuts, which is the potential's less what the bare slabs gain in DFT. Band edges are those of the unstrained bulk crystals in HSE06, plus any spin–orbit shift from r²SCAN in VASP, lined up by the atoms' potentials in each slab's middle, and followed to the interface along any field there.", "check_against_measurements": {"summary": "The valence offsets were compared with published measurements on 103 pairs, whatever face was measured, and the conduction offsets on 40, many of them derived from measured gaps. They were 0.91 and 0.93 eV off (root mean square). Half of the valence offsets were within 0.38 eV, but 19 missed by over 1 eV, and the worst by 3.9 eV. Sorted afterwards, those with a face that is said to be made neutral by a partly filled plane, or with a warning of a field, did no better than predicting no change, and those with a gap of over 6 eV were about 1.2 eV off. The work and the dipole are unchecked. About a fifth of the library was added after this comparison: most of its magnets, ordered alloys and semimetals, every crystal of over 24 atoms, and those with Pr, Nd or a noble gas.", "properties": {"valence offset": {"bar": "missed, with a mean error in a change of 0.92 eV, against a bar of 0.35 and 1.76 for predicting no change", "least_change_taken_as_resolved": "0.95 eV"}, "conduction offset": {"bar": "missed, with a mean error in a change of 0.70 eV, against a bar of 0.35 and 1.42 for predicting no change", "least_change_taken_as_resolved": "0.95 eV"}}}, "known_limit": "Our DFT code often warns that a k-mesh, which is shifted off Γ, lacks the crystal's symmetry. For 107 bulk crystals with that warning, the HSE06 gaps were within 0.1 eV of VASP's. Its effect on the slabs is untested.", "warnings": ["Nothing tests how far the two crystals would react in time, or whether this interface could be grown. Other faces, endings or oxygen contents can give very different values."], "caution": "Some of these results are doubtful; see the notes after them.", "substrate": {"formula": "TeO3", "space_group": "R-3c", "lattice_lengths_A": [4.883, 4.883, 13.041], "face": "(01-12)", "cells_in_the_ending": 1, "outer_planes_before_relaxing": "O, O₂ at 1.3 Å, Te₂ at 1.8 Å, O₂ at 2.3 Å (the cut goes through a plane of O₂, and leaves it partly filled, with O)", "on_the_relaxed_bare_face": "each element's outermost atom lies at a depth of 0.0 Å for O and 1.7 Å for Te", "hse06_gap_eV": 3.15, "r2scan_rvv10_gap_without_spin_orbit_coupling_eV": 2.13, "spin_orbit_coupling_included": true, "bare_ionisation_energy_eV": 11.22, "bare_electron_affinity_eV": 8.07}, "film": {"formula": "CdAs2", "space_group": "I4_122", "lattice_lengths_A": [7.997, 7.997, 4.701], "face": "(100)", "cells_in_the_ending": 1, "outer_planes_before_relaxing": "Cd, As at 0.5 Å, As₂ at 2.0 Å (the cut goes through a plane of Cd₂, and leaves it partly filled, with Cd)", "on_the_relaxed_bare_face": "each element's outermost atom lies at a depth of 0.0 Å for As and 0.0 Å for Cd", "note": "The lattice lengths are the unstrained crystal's, and the bare levels the strained film's.", "hse06_gap_eV": 0.91, "r2scan_rvv10_gap_without_spin_orbit_coupling_eV": 0.6, "spin_orbit_coupling_included": true, "bare_ionisation_energy_eV": 4.61, "bare_electron_affinity_eV": 3.7}, "fit": "2 cells of CdAs₂(100) on 3 of TeO₃(01-12), with [001] along [2-1-10], in 75.9 Å² and 216 atoms; the film is strained by +3.9% and −2.8% in the plane and −1.0% along its normal", "values": {"valence_offset_eV": 2.49, "conduction_offset_eV": 0.26, "work_of_separation_J_per_m2": 2.2, "shortest_distance_across_A": 1.77, "interface_dipole_eV": -4.11, "alignment": "staggered (type II), with the lower conduction edge in TeO₃ and the higher valence edge in CdAs₂"}, "standard_errors": {}, "definitions": {"valence_offset_eV": "The film's valence edge less the substrate's.", "conduction_offset_eV": "The film's conduction edge less the substrate's.", "work_of_separation_J_per_m2": "The energy to part the interface into two relaxed slabs, with the film still strained.", "shortest_distance_across_A": "The shortest distance between an atom of the substrate and one of the film.", "interface_dipole_eV": "How far joining raises the film's levels against the substrate's, from where a common vacuum level puts them."}, "search": ["the learned potential PET-MAD, with D3's dispersion, relaxed 32 placings, and has a work of separation of 2.35 J/m² for this one", "TeO₃ ends, before relaxing and in one cell of its face, in O, O₂ at 1.3 Å, Te₂ at 1.8 Å, O₂ at 2.3 Å (the cut goes through a plane of O₂, and leaves it partly filled, with O)", "CdAs₂ ends, before relaxing and in one cell of its face, in Cd, As at 0.5 Å, As₂ at 2.0 Å (the cut goes through a plane of Cd₂, and leaves it partly filled, with Cd)", "CdAs₂ is chiral, and the search may have laid it in either hand"], "other_endings": [], "bonding": "shortest distance across 1.77 Å (As–O, the film's atom first); contacts within 1.17 times their covalent radii and 0.7 Å of both atoms' shortest: As–O 2.6 per nm² at 1.77–1.86 Å, Cd–O 7.9 per nm² at 2.20–2.39 Å", "structure": {"cell_A": [[4.883, 0.0, 0.0], [0.0, 15.543, 0.0], [0.0, 0.0, 60.48]], "symbols": "O O O Te Te O O O O O O Te Te O O O O O O Te Te O O O O O O Te Te O O O O O O Te Te O O O O O O Te Te O O O O O O Te Te O O O O O O Te Te O O O O O O Te Te O O O O O O Te Te O O O O O O Te Te O O O O O O Te Te O O O O O O Te Te O O O O O O Te Te O O O O O O Te Te O O O O O O Te Te O O O O O O Te Te O O O O O O Te Te O O O Cd As As As As Cd Cd As As As As Cd Cd As As As As Cd Cd As As As As Cd Cd As As As As Cd Cd As As As As Cd Cd As As As As Cd Cd As As As As Cd Cd As As As As Cd Cd As As As As Cd Cd As As As As Cd Cd As As As As Cd", "substrate_atoms": 144, "positions_from_the_learned_potential_A": [[1.81, 4.13, 7.73], [4.14, 5.04, 9.0], [3.47, 2.42, 8.9], [2.45, 4.05, 9.4], [4.87, 1.45, 9.75], [0.91, 3.06, 10.13], [1.65, 0.57, 10.04], [4.09, 1.29, 11.44], [3.14, 3.9, 11.27], [1.57, 2.1, 12.61], [0.86, 4.71, 12.6], [0.0, 1.15, 13.19], [2.44, 3.75, 13.11], [3.32, 0.19, 13.66], [4.01, 2.78, 13.66], [1.76, 3.6, 14.94], [0.69, 1.01, 14.94], [4.01, 4.43, 16.21], [3.32, 1.84, 16.21], [2.44, 3.46, 16.71], [0.0, 0.87, 16.71], [0.88, 2.49, 17.21], [1.56, 5.08, 17.21], [4.2, 0.72, 18.48], [3.13, 3.31, 18.48], [1.56, 1.55, 19.76], [0.88, 4.14, 19.76], [0.0, 0.58, 20.26], [2.44, 3.17, 20.26], [3.32, 4.79, 20.76], [4.01, 2.2, 20.76], [1.76, 3.02, 22.03], [0.69, 0.43, 22.03], [4.01, 3.85, 23.31], [3.32, 1.26, 23.31], [2.44, 2.88, 23.83], [0.01, 0.3, 23.8], [0.86, 1.93, 24.35], [1.57, 4.52, 24.36], [4.13, 0.22, 25.58], [3.15, 2.78, 25.67], [1.74, 0.79, 26.72], [0.77, 3.51, 26.79], [0.15, 15.49, 27.22], [2.37, 2.61, 27.41], [3.36, 4.25, 28.01], [4.31, 1.51, 28.09], [0.67, 5.07, 29.17], [1.81, 9.31, 7.73], [4.14, 10.23, 9.0], [3.47, 7.6, 8.9], [2.45, 9.24, 9.4], [4.87, 6.63, 9.75], [0.91, 8.24, 10.13], [1.65, 5.75, 10.04], [4.09, 6.47, 11.44], [3.14, 9.08, 11.27], [1.57, 7.28, 12.61], [0.86, 9.89, 12.6], [0.0, 6.33, 13.19], [2.44, 8.93, 13.11], [3.32, 5.37, 13.66], [4.01, 7.96, 13.66], [1.76, 8.79, 14.94], [0.69, 6.19, 14.94], [4.01, 9.61, 16.21], [3.32, 7.02, 16.21], [2.44, 8.64, 16.71], [0.0, 6.05, 16.71], [0.88, 7.67, 17.21], [1.56, 10.26, 17.21], [4.2, 5.9, 18.48], [3.13, 8.5, 18.48], [1.56, 6.73, 19.76], [0.88, 9.32, 19.76], [0.0, 5.76, 20.26], [2.44, 8.35, 20.26], [3.32, 9.97, 20.76], [4.01, 7.38, 20.76], [1.76, 8.21, 22.03], [0.69, 5.62, 22.03], [4.01, 9.03, 23.31], [3.32, 6.44, 23.31], [2.44, 8.06, 23.81], [0.01, 5.48, 23.8], [0.87, 7.11, 24.35], [1.59, 9.69, 24.36], [4.11, 5.37, 25.58], [3.18, 7.93, 25.62], [1.61, 6.01, 26.78], [0.83, 8.58, 26.82], [4.86, 5.14, 27.31], [2.45, 7.67, 27.34], [3.37, 9.27, 28.04], [4.07, 6.79, 27.96], [0.79, 10.08, 29.19], [1.81, 14.49, 7.73], [4.14, 15.41, 9.0], [3.47, 12.78, 8.9], [2.45, 14.42, 9.4], [4.87, 11.81, 9.75], [0.91, 13.42, 10.13], [1.65, 10.94, 10.04], [4.09, 11.66, 11.44], [3.14, 14.26, 11.27], [1.57, 12.46, 12.61], [0.86, 15.07, 12.6], [0.0, 11.51, 13.19], [2.44, 14.11, 13.11], [3.32, 10.55, 13.66], [4.01, 13.14, 13.66], [1.76, 13.97, 14.94], [0.69, 11.38, 14.94], [4.01, 14.79, 16.21], [3.32, 12.2, 16.21], [2.44, 13.82, 16.71], [0.0, 11.23, 16.71], [0.88, 12.85, 17.21], [1.56, 15.44, 17.21], [4.2, 11.09, 18.48], [3.13, 13.68, 18.48], [1.56, 11.91, 19.76], [0.88, 14.5, 19.76], [0.0, 10.94, 20.26], [2.44, 13.53, 20.26], [3.32, 15.15, 20.76], [4.01, 12.56, 20.76], [1.76, 13.39, 22.03], [0.69, 10.8, 22.03], [4.01, 14.21, 23.31], [3.32, 11.62, 23.31], [2.44, 13.25, 23.82], [0.01, 10.65, 23.83], [0.86, 12.29, 24.35], [1.59, 14.89, 24.33], [4.19, 10.48, 25.65], [3.18, 13.11, 25.65], [1.67, 11.17, 26.73], [0.77, 13.8, 26.65], [0.14, 10.27, 27.4], [2.37, 12.89, 27.36], [3.59, 14.56, 28.06], [4.04, 11.78, 28.07], [1.13, 15.15, 29.12], [4.22, 11.75, 52.68], [1.27, 10.08, 52.75], [4.79, 8.62, 51.32], [2.21, 11.67, 51.1], [3.58, 10.1, 49.76], [1.62, 8.22, 49.3], [0.38, 12.05, 49.03], [3.5, 6.33, 48.7], [2.29, 4.86, 47.21], [4.73, 7.8, 47.21], [1.06, 6.32, 45.69], [4.09, 12.15, 45.23], [2.91, 8.27, 45.23], [1.06, 10.22, 44.76], [4.73, 8.74, 43.25], [2.29, 11.68, 43.25], [3.5, 10.21, 41.74], [1.65, 8.26, 41.27], [0.47, 12.16, 41.27], [3.5, 6.33, 40.8], [2.29, 4.86, 39.29], [4.73, 7.8, 39.29], [1.06, 6.32, 37.78], [4.09, 12.15, 37.31], [2.91, 8.27, 37.31], [1.06, 10.22, 36.84], [4.73, 8.74, 35.33], [2.29, 11.68, 35.33], [3.49, 10.18, 33.86], [1.65, 8.28, 33.17], [0.42, 12.06, 33.33], [3.69, 6.44, 32.8], [2.59, 4.89, 31.31], [4.76, 8.0, 31.2], [1.43, 6.5, 29.9], [2.87, 10.6, 29.76], [4.22, 3.98, 52.68], [1.27, 2.31, 52.75], [4.79, 0.85, 51.32], [2.21, 3.9, 51.1], [3.58, 2.33, 49.76], [1.62, 0.45, 49.3], [0.38, 4.28, 49.03], [3.5, 14.1, 48.7], [2.29, 12.63, 47.21], [4.73, 0.03, 47.21], [1.06, 14.1, 45.69], [4.09, 4.38, 45.23], [2.91, 0.5, 45.23], [1.06, 2.44, 44.76], [4.73, 0.97, 43.25], [2.29, 3.91, 43.25], [3.5, 2.44, 41.74], [1.65, 0.49, 41.27], [0.47, 4.39, 41.27], [3.5, 14.1, 40.8], [2.29, 12.63, 39.29], [4.73, 0.03, 39.29], [1.06, 14.1, 37.78], [4.09, 4.38, 37.31], [2.91, 0.5, 37.31], [1.06, 2.44, 36.84], [4.73, 0.97, 35.33], [2.29, 3.91, 35.33], [3.55, 2.48, 33.83], [1.7, 0.53, 33.4], [0.64, 4.48, 33.14], [3.35, 13.96, 33.09], [2.16, 12.6, 31.43], [4.59, 15.45, 31.64], [0.46, 13.76, 30.08], [3.04, 0.55, 29.66]], "relaxed_positions_A": [[1.81, 4.13, 7.73], [4.14, 5.04, 9.0], [3.47, 2.42, 8.9], [2.45, 4.05, 9.4], [4.87, 1.45, 9.75], [0.91, 3.06, 10.13], [1.65, 0.57, 10.04], [4.09, 1.29, 11.44], [3.14, 3.9, 11.27], [1.57, 2.1, 12.61], [0.86, 4.71, 12.6], [0.0, 1.15, 13.19], [2.44, 3.75, 13.11], [3.32, 0.19, 13.66], [4.01, 2.78, 13.66], [1.76, 3.6, 14.94], [0.69, 1.01, 14.94], [4.01, 4.43, 16.21], [3.32, 1.84, 16.21], [2.44, 3.46, 16.71], [0.0, 0.87, 16.71], [0.88, 2.49, 17.21], [1.56, 5.08, 17.21], [4.2, 0.72, 18.48], [3.13, 3.31, 18.48], [1.56, 1.55, 19.76], [0.88, 4.14, 19.76], [0.0, 0.58, 20.26], [2.44, 3.17, 20.26], [3.32, 4.79, 20.76], [4.01, 2.2, 20.76], [1.76, 3.02, 22.03], [0.69, 0.43, 22.03], [4.01, 3.85, 23.31], [3.32, 1.26, 23.31], [2.45, 2.88, 23.83], [0.0, 0.29, 23.79], [0.87, 1.92, 24.31], [1.57, 4.51, 24.32], [4.15, 0.21, 25.55], [3.13, 2.78, 25.65], [1.72, 0.82, 26.7], [0.8, 3.54, 26.79], [0.15, 15.48, 27.21], [2.39, 2.59, 27.42], [3.38, 4.24, 27.94], [4.25, 1.5, 28.01], [0.68, 5.14, 29.13], [1.81, 9.31, 7.73], [4.14, 10.23, 9.0], [3.47, 7.6, 8.9], [2.45, 9.24, 9.4], [4.87, 6.63, 9.75], [0.91, 8.24, 10.13], [1.65, 5.75, 10.04], [4.09, 6.47, 11.44], [3.14, 9.08, 11.27], [1.57, 7.28, 12.61], [0.86, 9.89, 12.6], [0.0, 6.33, 13.19], [2.44, 8.93, 13.11], [3.32, 5.37, 13.66], [4.01, 7.96, 13.66], [1.76, 8.79, 14.94], [0.69, 6.19, 14.94], [4.01, 9.61, 16.21], [3.32, 7.02, 16.21], [2.44, 8.64, 16.71], [0.0, 6.05, 16.71], [0.88, 7.67, 17.21], [1.56, 10.26, 17.21], [4.2, 5.9, 18.48], [3.13, 8.5, 18.48], [1.56, 6.73, 19.76], [0.88, 9.32, 19.76], [0.0, 5.76, 20.26], [2.44, 8.35, 20.26], [3.32, 9.97, 20.76], [4.01, 7.38, 20.76], [1.76, 8.21, 22.03], [0.69, 5.62, 22.03], [4.01, 9.03, 23.31], [3.32, 6.44, 23.31], [2.45, 8.06, 23.82], [0.0, 5.47, 23.8], [0.87, 7.1, 24.31], [1.58, 9.68, 24.31], [4.14, 5.37, 25.55], [3.14, 7.92, 25.62], [1.61, 6.04, 26.73], [0.84, 8.6, 26.79], [4.88, 5.15, 27.29], [2.42, 7.66, 27.36], [3.37, 9.27, 28.0], [4.07, 6.79, 27.88], [0.79, 10.09, 29.15], [1.81, 14.49, 7.73], [4.14, 15.41, 9.0], [3.47, 12.78, 8.9], [2.45, 14.42, 9.4], [4.87, 11.81, 9.75], [0.91, 13.42, 10.13], [1.65, 10.94, 10.04], [4.09, 11.66, 11.44], [3.14, 14.26, 11.27], [1.57, 12.46, 12.61], [0.86, 15.07, 12.6], [0.0, 11.51, 13.19], [2.44, 14.11, 13.11], [3.32, 10.55, 13.66], [4.01, 13.14, 13.66], [1.76, 13.97, 14.94], [0.69, 11.38, 14.94], [4.01, 14.79, 16.21], [3.32, 12.2, 16.21], [2.44, 13.82, 16.71], [0.0, 11.23, 16.71], [0.88, 12.85, 17.21], [1.56, 15.44, 17.21], [4.2, 11.09, 18.48], [3.13, 13.68, 18.48], [1.56, 11.91, 19.76], [0.88, 14.5, 19.76], [0.0, 10.94, 20.26], [2.44, 13.53, 20.26], [3.32, 15.15, 20.76], [4.01, 12.56, 20.76], [1.76, 13.39, 22.03], [0.69, 10.8, 22.03], [4.01, 14.21, 23.31], [3.32, 11.62, 23.31], [2.44, 13.24, 23.82], [0.0, 10.65, 23.83], [0.87, 12.28, 24.31], [1.58, 14.88, 24.29], [4.2, 10.47, 25.62], [3.15, 13.1, 25.63], [1.65, 11.17, 26.71], [0.79, 13.82, 26.6], [0.14, 10.27, 27.38], [2.35, 12.89, 27.36], [3.58, 14.55, 27.99], [4.03, 11.77, 28.01], [1.1, 15.14, 29.03], [4.23, 11.83, 52.64], [1.28, 10.16, 52.71], [4.8, 8.7, 51.28], [2.22, 11.74, 51.07], [3.59, 10.18, 49.72], [1.63, 8.3, 49.26], [0.39, 12.13, 48.99], [3.51, 6.4, 48.67], [2.29, 4.93, 47.17], [4.74, 7.87, 47.17], [1.07, 6.4, 45.66], [4.1, 12.23, 45.19], [2.92, 8.35, 45.19], [1.07, 10.29, 44.72], [4.74, 8.82, 43.21], [2.29, 11.76, 43.21], [3.51, 10.29, 41.7], [1.66, 8.34, 41.23], [0.48, 12.24, 41.23], [3.51, 6.41, 40.76], [2.29, 4.93, 39.25], [4.74, 7.87, 39.25], [1.07, 6.4, 37.74], [4.1, 12.23, 37.27], [2.92, 8.35, 37.27], [1.07, 10.29, 36.8], [4.74, 8.82, 35.3], [2.29, 11.76, 35.29], [3.49, 10.26, 33.81], [1.63, 8.4, 33.14], [0.44, 12.1, 33.3], [3.68, 6.51, 32.79], [2.62, 4.93, 31.29], [4.72, 8.06, 31.16], [1.41, 6.55, 29.92], [2.88, 10.61, 29.76], [4.23, 4.06, 52.64], [1.28, 2.39, 52.71], [4.8, 0.93, 51.28], [2.22, 3.97, 51.07], [3.59, 2.4, 49.72], [1.63, 0.53, 49.26], [0.39, 4.36, 48.99], [3.51, 14.18, 48.67], [2.29, 12.7, 47.17], [4.74, 0.1, 47.17], [1.07, 14.17, 45.66], [4.1, 4.45, 45.19], [2.92, 0.58, 45.19], [1.07, 2.52, 44.72], [4.74, 1.05, 43.21], [2.29, 3.99, 43.21], [3.51, 2.51, 41.7], [1.66, 0.57, 41.23], [0.48, 4.46, 41.23], [3.51, 14.18, 40.76], [2.29, 12.7, 39.25], [4.74, 0.1, 39.25], [1.07, 14.17, 37.74], [4.1, 4.45, 37.27], [2.92, 0.58, 37.27], [1.07, 2.52, 36.8], [4.74, 1.05, 35.3], [2.29, 3.99, 35.29], [3.56, 2.56, 33.77], [1.72, 0.59, 33.45], [0.65, 4.54, 33.13], [3.37, 14.06, 33.05], [2.19, 12.67, 31.38], [4.63, 15.57, 31.61], [0.42, 13.79, 30.11], [3.0, 0.52, 29.65]], "largest_force_eV_per_A": 0.026}, "notes_on_the_results": {"warnings": ["Alone, the slab of TeO₃ has states deep in its gap, as a face that isn't fully reconstructed does. Its bare levels, the dipole and the work may therefore be far from a real surface's, and so may the line-up where the crystals hardly bond.", "CdAs₂'s bare levels, and so the dipole, are those of its partly filled plane, and may be far from a real surface's. So may the line-up, where the crystals hardly bond.", "The joined cell has rearranged, moving an atom of Cd in CdAs₂ by 2.3 Å, and another search could end elsewhere."]}, "run_times": ["structure search with the learned potential PET-MAD and D3 (216 atoms): 982 s on 16 vCPUs (AMD EPYC).", "r²SCAN+rVV10 potentials and edges of a bulk crystal in our DFT code, 2 runs (6 to 8 atoms): 7 s each on 16 vCPUs (AMD EPYC, Intel Xeon).", "HSE06 band edges of a bulk crystal in our DFT code, 2 runs (6 to 8 atoms): 11 to 24 s each on 16 vCPUs (AMD EPYC).", "r²SCAN+rVV10 relaxation of a slab in our DFT code, 4 runs (72 to 216 atoms): 468 to 3,811 s each on 16 vCPUs (Intel Xeon).", "r²SCAN+rVV10 single point of a slab in our DFT code, 3 runs (72 to 216 atoms): 101 to 444 s each on 16 vCPUs (Intel Xeon)."]}